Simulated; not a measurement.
{"property": "nucleation of a metal on a surface: a small cluster, flat against heaped", "metal": "Au", "atoms": 3, "substrate": "Pt(111)", "series": ["Au clusters on Pt(111), by the number of atoms", "Clusters of 3 atoms on Pt(111), by the metal", "Clusters of 3 Au atoms, by the substrate"], "slab": "The slab was cut from the bulk crystal, and its lowest 32 atoms are held. Its cell has 64 atoms.", "method": "Plane-wave PAW DFT, with a dipole correction, a 3×3 k-mesh and 0.15 eV of Gaussian smearing, from which the energies are extrapolated to none. r²SCAN+rVV10 (cutoff 570 eV) chose the structures. RPBE (420 eV) and PBEsol (420 eV) relaxed those again wherever they give a value, with no wider search. Each of these has its own lattice constant. In the DFT code each final energy had a search for lower electronic states with collinear spins, which doesn't try every magnetic order. There is no spin–orbit, zero-point or thermal term, and no vibrations were calculated. The free atom is in each method's lowest state, which needn't be the real atom's.", "search": "The learned potentials PET-MAD-S v1.6.0 and PET-OMat-S v1.0.0 (with D3) relaxed 200 random, grown and altered starts, and any that split or came within 4.3 Å of its periodic image was dropped. r²SCAN+rVV10 at 450 eV on a 2×2 k-mesh shifted off Γ began to relax 14 of their low structures, and went on with 8, of which 3 had the full settings. A potential also chose some of the relaxations' steps, but every structure here ends on DFT's own forces (at most 0.06 eV/Å, or 0.08 in the other relaxed methods).", "definitions": "A cluster is heaped if an atom sits on top of others, or stands over 1.2 Å above one and clearly further from the slab, so an upright one counts. Any other is called flat, and can be tilted, puckered or even three-dimensional. Either may be a saddle. One under which a bond of the slab has parted counts apart, as reacted. Reactions, alloying and defects weren't searched for. But for their difference, the energies are of the lower of flat and heaped, and a positive binding is a gain.", "known_errors": "This method missed our own marks against measurements. In r²SCAN+rVV10, dimers' binding on metals had a median error of 47% (0.09 eV; always guessing the measured median gives 34%), too strong in 6 of 14, with the right sign in 10 of 11 changes over 0.1 eV. Lone atoms' binding, nearly all on metals, had a median error of 26% (0.53 eV; always guessing the measured median gives 15%), too strong in 21 of 26, with the right sign in 48 of 62 changes over 0.1 eV. Whether the flat cluster of six is the lower gave the observed wetting in 50 of 59 pairs, and wrongly said 'wets' in 9 and 'does not wet' in 0, while guessing that metals alone are wetted gets 50. No nitride, silica or passivated face was among these. A search of twice the effort from another seed, on 25 random pairs of this sort, ended over 0.1 eV lower for 8 of 129 structures and as much higher for 1 (by at most 1.2 eV, or 11% of that one's binding against free atoms). It found 6 forms that the first hadn't, and missed 3. With a denser mesh (and a metal one layer thicker) or a wider sheet, the binding per atom of 12 clusters of four against free atoms moved by at most 0.09 eV (2%). Heaped less flat moved by at most 0.11 eV (10% of its mean size), but for one case whose new search missed the lowest heap, by 2.0 eV.", "doubts": ["Some of these results are doubtful; see the notes after them."], "energies_eV": {"heaped less flat, for the whole cluster (positive if flat is lower)": {"r²SCAN+rVV10": 0.74, "RPBE": 0.26, "PBEsol": 0.67}, "binding per atom, against lone adatoms": {"r²SCAN+rVV10": 0.16, "RPBE": 0.06, "PBEsol": 0.2}, "binding of the last atom, against a lone adatom": {"r²SCAN+rVV10": 0.32, "RPBE": 0.12, "PBEsol": 0.38}, "energy per atom over the bulk metal": {"r²SCAN+rVV10": 0.3, "RPBE": 0.08, "PBEsol": 0.31}, "binding per atom, against free atoms": {"r²SCAN+rVV10": 3.52, "RPBE": 2.37, "PBEsol": 3.42}}, "agreement_on_the_sign": {"heaped less flat, for the whole cluster (positive if flat is lower)": "all 3 methods agree", "binding per atom, against lone adatoms": "all 3 methods agree"}, "structures_in_r²SCAN+rVV10": {"surface_cell_ang": [[11.1, 0.0], [5.55, 9.62]], "flat": {"shape": "planar", "raised_atoms": 0, "distances_between_neighbours_ang": [2.79, 2.79, 2.79], "each_atom's_nearest_in_the_slab_ang": ["Pt 2.68, Pt 2.74, Pt 2.74", "Pt 2.68, Pt 2.74, Pt 2.74", "Pt 2.68, Pt 2.74, Pt 2.74"], "heights_over_the_clean_slab's_highest_atom_but_H_ang": [2.12, 2.12, 2.12], "largest_move_of_a_slab_atom_but_H_ang": 0.12, "bader_charge_e": 0.02, "atoms'_Hirshfeld_moments_muB": [0.0, 0.0, 0.0], "moment_of_the_cell_muB": 0.0, "work_function_eV": 5.21, "binding_within_the_cluster_lifted_off_and_frozen_eV": 3.69, "binding_of_that_frozen_cluster_to_the_slab_eV": 6.87, "distance_to_its_periodic_image_ang": 8.3, "atoms_from_its_middle_ang": ["Au 0.00 1.61 0.00", "Au -1.40 -0.81 0.00", "Au 1.39 -0.80 0.00"], "nearest_slab_atoms_ang": ["Pt -2.86 -1.65 -2.08", "Pt 2.85 -1.65 -2.08", "Pt 0.00 3.30 -2.08", "Pt -1.48 0.85 -2.18", "Pt 0.00 -1.70 -2.18", "Pt 1.47 0.85 -2.18"]}, "heaped": {"shape": "planar", "raised_atoms": 1, "distances_between_neighbours_ang": [2.6, 2.6, 2.87], "each_atom's_nearest_in_the_slab_ang": ["Pt 4.48", "Pt 2.64, Pt 2.70, Pt 2.75", "Pt 2.64, Pt 2.70, Pt 2.75"], "heights_over_the_clean_slab's_highest_atom_but_H_ang": [4.25, 2.11, 2.11], "largest_move_of_a_slab_atom_but_H_ang": 0.09, "bader_charge_e": 0.01, "atoms'_Hirshfeld_moments_muB": [0.0, 0.0, 0.0], "moment_of_the_cell_muB": 0.0, "work_function_eV": 5.29, "binding_within_the_cluster_lifted_off_and_frozen_eV": 3.96, "binding_of_that_frozen_cluster_to_the_slab_eV": 5.87, "distance_to_its_periodic_image_ang": 8.2, "atoms_from_its_middle_ang": ["Au 0.00 0.23 1.43", "Au -1.44 -0.11 -0.71", "Au 1.44 -0.11 -0.71"], "nearest_slab_atoms_ang": ["Pt 2.84 -0.96 -2.79", "Pt -2.85 -0.95 -2.78", "Pt -1.41 1.55 -2.83", "Pt 1.40 1.55 -2.84", "Pt 0.00 -1.01 -2.88"]}}, "lone_adatom": {"binding_against_the_free_atom_eV": {"r²SCAN+rVV10": 3.36, "RPBE": 2.31, "PBEsol": 3.22}, "in_r²SCAN+rVV10": {"each_atom's_nearest_in_the_slab_ang": ["Pt 2.65, Pt 2.65, Pt 2.65"], "heights_over_the_clean_slab's_highest_atom_but_H_ang": [2.03], "largest_move_of_a_slab_atom_but_H_ang": 0.1, "bader_charge_e": 0.02, "atoms'_Hirshfeld_moments_muB": [0.0], "moment_of_the_cell_muB": 0.0, "work_function_eV": 5.38}}, "free_atom's_unpaired_electrons": {"r²SCAN+rVV10": 1.0, "RPBE": 1.0, "PBEsol": 1.0}, "bulk_metal_cohesive_energy_eV": {"r²SCAN+rVV10": 3.82, "RPBE": 2.46, "PBEsol": 3.73}, "clean_slab_in_r²SCAN+rVV10": {"work_function_eV": 5.83}, "other_runs": "Those of the lone adatom, the clean slab and the other references are in this pair's record of two atoms, and each smaller cluster's in its own.", "notes_on_the_results": {"doubts": ["The program questioned the state or energy of the lone adatom in r²SCAN+rVV10 (unconfirmed_nonmagnetic_state), the flat cluster of 2 in r²SCAN+rVV10 (unconfirmed_nonmagnetic_state), the heaped cluster of 2 in r²SCAN+rVV10 (unconfirmed_nonmagnetic_state), the flat cluster in r²SCAN+rVV10 (unconfirmed_nonmagnetic_state), the heaped cluster in r²SCAN+rVV10 (unconfirmed_nonmagnetic_state) and the clean slab in r²SCAN+rVV10 (unconfirmed_nonmagnetic_state)."]}, "run_times": ["search for a cluster's structures on the learned potential PET-MAD-S v1.6.0 (67 atoms): 456 s on 8 vCPUs (AMD EPYC).", "search for a cluster's structures on the learned potential PET-OMat-S v1.0.0 (67 atoms): 162 s on 8 vCPUs (AMD EPYC).", "r²SCAN+rVV10 points of a first look at a cluster (first steps chosen on PET-MAD-S v1.6.0, corrected to them), in the DFT code, 6 runs (67 atoms): 114 to 288 s each on 8 vCPUs (AMD EPYC 9755, Intel Xeon).", "r²SCAN+rVV10 points of a first look at a cluster (first steps chosen on PET-OMat-S v1.0.0, corrected to them), in the DFT code, 8 runs (67 atoms): 125 to 215 s each on 8 vCPUs (AMD EPYC 9755, Intel Xeon).", "r²SCAN+rVV10 points that relax a cluster (first steps chosen on PET-OMat-S v1.0.0, corrected to them), in the DFT code, 5 runs (67 atoms): 45 to 168 s each on 8 vCPUs (AMD EPYC, AMD EPYC 9755, Intel Xeon).", "r²SCAN+rVV10 points that relax a cluster, with the search for lower states (first steps chosen on PET-MAD-S v1.6.0, corrected to them), in the DFT code (67 atoms): 4,813 s on 16 vCPUs (Intel Xeon).", "r²SCAN+rVV10 points that relax a cluster, with the search for lower states (first steps chosen on PET-OMat-S v1.0.0, corrected to them), in the DFT code, 2 runs (67 atoms): 3,468 to 3,636 s each on 16 vCPUs (AMD EPYC 9755).", "RPBE points that relax a cluster, with the search for lower states (first steps chosen on PET-MAD-S v1.6.0, corrected to them), in the DFT code (67 atoms): 493 s on 16 vCPUs (AMD EPYC 9755).", "PBEsol points that relax a cluster, with the search for lower states (first steps chosen on PET-MAD-S v1.6.0, corrected to them), in the DFT code (67 atoms): 425 s on 16 vCPUs (AMD EPYC 9755).", "r²SCAN+rVV10 single points of a cluster lifted off its slab, with the search for lower states, in the DFT code, 2 runs (3 atoms): 48 to 107 s each on 8 vCPUs (AMD EPYC, AMD EPYC 9755).", "RPBE points that relax a cluster, with the search for lower states (first steps chosen on PET-OMat-S v1.0.0, corrected to them), in the DFT code (67 atoms): 455 s on 16 vCPUs (Intel Xeon).", "PBEsol points that relax a cluster, with the search for lower states (first steps chosen on PET-OMat-S v1.0.0, corrected to them), in the DFT code (67 atoms): 600 s on 16 vCPUs (AMD EPYC 9755)."]}